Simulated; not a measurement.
{"formula": "LaZn3N3", "space_group": "P6_3/mmc", "property": "effective masses", "method": {"name": "r²SCAN without spin–orbit coupling or phonons, as the bare bands' conductivity masses, averaged over each edge's carriers at 300 K", "program": "The DFT code and BoltzTraP2 26.3.1"}, "notes": ["A carrier's mass is the harmonic mean over directions.", "The distance to the next band is the least at one k-point, among the states within 0.1 eV of the edge."], "caution": "Some of these results are doubtful; see the notes after them.", "values": {"electron_mass_mₑ": 0.2, "electron_masses_by_direction_mₑ": {"in the ab plane": 0.18, "along c": 0.25}, "electron_density_of_states_mass_mₑ": 0.19, "effective_density_of_conduction_states_at_300_K_per_cm3": 2.2e+18, "conduction_bottom_at": "Γ", "distance_to_the_next_conduction_band_eV": 0.73, "hole_mass_mₑ": 0.98, "hole_masses_by_direction_mₑ": {"in the ab plane": 0.71, "along c": 4.6}, "hole_density_of_states_mass_mₑ": 1.8, "effective_density_of_valence_states_at_300_K_per_cm3": 6.1e+19, "valence_top_at": "Γ", "distance_to_the_next_valence_band_eV": 0.0}, "structure": {"cell": {"a": 3.494, "c": 17.623}, "sites": [["La", "2a", 0, 0, 0], ["Zn", "2c", "1/3", "2/3", 0.25], ["Zn", "4f", "1/3", "2/3", 0.6367], ["N", "2d", "1/3", "2/3", 0.75], ["N", "4f", "1/3", "2/3", 0.0876]], "relaxed_in": "r²SCAN", "starting_structure": "a guess, made by putting other elements into a structure that a learned potential had relaxed, and scaling its cell"}, "ground_state": {"method": "r²SCAN", "program": "dft", "energy_above_hull_meV_per_atom": 14, "magnetic_order": "none"}, "notes_on_the_results": {"notes": ["Two bands meet at the valence top.", "The gap of these bands, 1.08 eV, is well under HSE06's with spin–orbit coupling, 1.88, so a light band's mass is probably too light.", "The remaining notes are on the crystal's structure and ground state.", "At its size, the gap in r²SCAN is typically 20 to 40% too narrow, by our tests, and can be under half the real one."], "on_the_method": {"known_error": "These bands' gap is far from HSE06's, which our tests don't cover, and a light band's mass can then be off by a factor of two or more."}}, "run_times": {"this_property": ["r²SCAN single point with band energies, 4 runs (14 atoms, 98 k-points): from 13 s (bands at 19 k-points) to 18 s (bands at 62 k-points) on 4 vCPUs (AMD EPYC), summing to 63 s.", "r²SCAN single point with band energies, 2 runs (14 atoms, 98 k-points, bands at 320 k-points): 12 to 15 s each on 16 vCPUs (AMD EPYC).", "BoltzTraP2, band interpolation and Boltzmann transport (14 atoms, 6 bands, 121 irreducible k-points): 19 s on 4 vCPUs (Intel Xeon).", "Together these used 13 vCPU-minutes."]}}